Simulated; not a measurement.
{"property": "cleavage", "host": "BAs", "host_structure": "zinc-blende", "plane": "(1 1 1)", "series": ["The cleavage of zinc-blende BAs", "The cleavage of zinc-blende crystals on (1 1 1)"], "definition": "The work of separation is the energy to part the crystal at a cut, per unit area, and so is the sum of the two new faces' energies. The rigid one moves the two sides apart with no atom relaxed, and the traction is its slope with the opening. The cut is the one with the lowest relaxed work that was found in the plane's own cell, and the lowest work also counts any wider cell that was searched. Griffith's toughness is the stress intensity at which a sharp mode-I crack on this plane releases the lowest work, by anisotropic elasticity in plane strain. It is given as a range over the directions of the crack's front. It leaves out lattice trapping and plastic flow, so a ductile metal's real toughness is far higher. The z axis is the plane's normal, so a slab's upper face is (1 1 1).", "method": "r²SCAN in VASP 6.6.1 (a patched build), on 14 atoms that are 19.3 Å thick, in a cell of 3.38 × 3.38 Å at 60°, with about 12.5 Å of vacuum once they're apart. The learned potential PET-MAD ranked 3 cuts of the plane's own cell, and searched the lowest for other forms, in 62 relaxations from shakes and bursts of heat. It searched 1 doubled cell and the 2×2 one likewise, for reconstructions and stepped cuts, in 3540 more. r²SCAN then relaxed the starts that are listed, and every value and structure here is DFT's. No atom was added or removed, and a reconstruction of a longer period would be missed. Proposed forms in which a layer peels off were left out, since in a metastable crystal they begin another phase. So were clean faces on which the search's heat or hard shakes had put an atom on another element's site, or sunk one metal below another, which takes diffusion. The slab's middle, with 4 of its atoms, was held as in the crystal. The rest was relaxed on 48 k-points, and the energy is on 121 k-points, with Gaussian smearing of 0.1 eV and, where its faces differ, a dipole correction. A relaxation had that only if the slab has a gap and its two vacuum levels differ by over 1 eV. The closed cell has the same points in the plane, and its cut was opened by lengthening its third vector, with fewer points along that as it opens. All values are from plane waves to 600 eV and the PAW datasets B_GW and As_d. Stresses were corrected for the basis's Pulay stress. Moments, parallel on each face, were tried on the atoms that lose bonds, in the rigid cut and in any low slab with a gap under 0.6 eV. A magnetic state is given if it's over 4 meV lower, so where moments are just setting in, a traction can be too high by a few per cent of the peak. PBEsol and r²SCAN+rVV10 repeated the key energies, and the traction at r²SCAN's peak, as single points on its structures, strained to their own lattices, but for r²SCAN+rVV10, which is on r²SCAN's. HSE06 repeated the relaxed work on the unstrained structures and 25 k-points, with r²SCAN's change to the finer mesh added. The other functionals had the starting moments of r²SCAN's magnetic states, and tried no others. Bader's charges are from critic2. Neighbours are listed out to 2.53 Å, or to 1.22 times the nearest one's distance if that is more, and gaps are those on the k-mesh. There is no spin–orbit coupling, zero-point motion or temperature.", "known_errors": "On the cases calculated so far, the main method missed its check against published measurements, most of them taken from abstracts or at second hand: Griffith's toughness was off by 31% (0.18 MPa√m) at the median of 37 measured planes of brittle crystals, and too low in 25, and the order was right in 92% of the pairs whose measurements differ by over 30%. The plane of lowest toughness was one that is seen to cleave most readily in 36 of 47 crystals. In a sample of planes, a finer k-mesh or a thicker slab moved the work by under 1%, but by 3% where a face reconstructs deeply. Single points in a second code, our DFT code, on the same structures gave most works within 2%, and all within about 4%. With dispersion a slab still attracts its images: twice the vacuum raised such functionals' works by up to 0.013 J/m², which is 3% of a layered crystal's. A harder search of the wider cells was then added wherever a wider form competes, except in metallic elements, but such a plane may have a still lower one. The traction is that of the cut of the lowest rigid work, and on the learned potential another cut's peak is over 10% lower in 4% of planes.", "doubts": ["Some of these results are doubtful; see the notes after them."], "rigid_work_of_separation_J_per_m2": {"r2SCAN": 4.45, "PBEsol": 4.65, "r2SCAN+rVV10": 4.84}, "relaxed_work_of_separation_J_per_m2": {"r2SCAN": 4.02, "PBEsol": 4.22, "r2SCAN+rVV10": 4.41, "HSE06": 4.39}, "relaxed_work_of_separation_in_a_wider_cell_J_per_m2": {"r2SCAN": 3.47, "PBEsol": 3.42, "r2SCAN+rVV10": 3.88, "HSE06": 3.82}, "agreement_on_the_lowest_work": "The methods span 0.46 J/m², or 13% of their mean size.", "peak_traction_GPa": {"r2SCAN": 31.8, "PBEsol": 31.8, "r2SCAN+rVV10": 32.7}, "agreement_on_the_traction": "The methods span 0.9 GPa, or 3% of their mean size.", "opening_at_the_peak_r2SCAN_ang": 0.54, "Griffith_toughness_r2SCAN_MPa_sqrt_m": [1.05, 1.06], "stiffness_along_the_normal_r2SCAN_GPa": 348, "cut": {"bonds_broken_in_the_cell": "1 B–As of 2.07 Å", "outermost_atoms": "1 B on the upper face and 1 As on the lower", "gap_between_its_atomic_planes_ang": 2.07, "bonds_broken_per_nm2": 10.1, "rigid_work_per_broken_bond_r2SCAN_eV": 2.76}, "perfect_crystal_r2SCAN": {"space_group": "F-43m (216)", "conventional_cell_to_which_the_indices_refer": {"a_ang": 4.786}, "gap_eV": 1.37, "atoms": [{"element": "As", "neighbours_ang": "4 B at 2.072", "bader_charge_e": -0.21}, {"element": "B", "neighbours_ang": "4 As at 2.072", "bader_charge_e": 0.21}]}, "rigid_opening_r2SCAN": {"columns": ["opening_ang", "energy_J_per_m2", "traction_GPa", "gap_eV", "largest_moment_muB"], "rows": ["0 | 0.0 | -0.04 | 1.4 | –", "0.15 | 0.159 | 19.0 | 1.37 | –", "0.3 | 0.521 | 28.0 | 1.34 | –", "0.45 | 0.971 | 31.3 | 1.28 | –", "0.54 | 1.255 | 31.8 | 1.24 | –", "0.6 | 1.445 | 31.6 | 1.18 | –", "0.8 | 2.062 | 29.7 | 0.95 | –", "1.05 | 2.76 | 25.8 | 0.64 | –", "1.4 | 3.529 | 16.8 | 0.0 | 0.21", "1.9 | 4.113 | 7.29 | 0.0 | 0.27", "2.6 | 4.384 | 1.54 | 0.0 | 0.32", "3.6 | 4.449 | 0.18 | 0.0 | 0.33", "apart | 4.452 | – | 0.0 | 0.33"]}, "starts_on_the_coarser_mesh_r2SCAN": [{"start": "the rigid cut", "work_J_per_m2": 4.51}, {"start": "a trial of moments", "work_J_per_m2": 4.02, "ended": "as the one given"}, {"start": "a shake of the best", "work_J_per_m2": 4.02}, {"start": "the potential's lowest", "cells": 2, "work_J_per_m2": 3.47, "ended": "as the one given"}, {"start": "the potential's lowest", "cells": 4, "work_J_per_m2": 3.6}, {"start": "the potential's lowest", "cells": 4, "cut": "another, which is stepped", "work_J_per_m2": 3.73}, {"start": "a trial of moments", "cells": 4, "cut": "another, which is stepped", "work_J_per_m2": 3.66}, {"start": "a shake of the best", "cells": 2, "work_J_per_m2": 3.47}], "relaxed_slab_r2SCAN": {"slab_gap_eV": 0.0, "work_function_eV": {"upper_face": 4.58, "lower_face": 5.39}, "moment_muB_per_cell": 0.68, "outermost_atoms_of_the_upper_face": [{"element": "B", "depth_ang": 0.0, "moved_outwards_ang": -0.22, "moved_sideways_ang": 0.0, "neighbours_ang": "3 As at 1.999", "bader_charge_e": 0.22, "moment_muB": 0.32}, {"element": "As", "depth_ang": 0.42, "moved_outwards_ang": 0.05, "moved_sideways_ang": 0.0, "neighbours_ang": "3 B at 1.999, 1 B at 2.143", "bader_charge_e": -0.25, "moment_muB": -0.04}], "outermost_atoms_of_the_lower_face": [{"element": "As", "depth_ang": 0.0, "moved_outwards_ang": -0.07, "moved_sideways_ang": 0.0, "neighbours_ang": "3 B at 2.044", "bader_charge_e": -0.18, "moment_muB": -0.02}, {"element": "B", "depth_ang": 0.6, "moved_outwards_ang": 0.02, "moved_sideways_ang": 0.0, "neighbours_ang": "3 As at 2.044, 1 As at 2.106", "bader_charge_e": 0.16, "moment_muB": 0.0}], "structure": {"cell_ang": [[3.384, 0.0, 0.0], [1.692, 2.931, 0.0], [0.0, 0.0, 29.8]], "atoms_ang": ["As 1.692 0.977 6.316", "B 3.384 1.954 6.917", "As 3.384 1.954 9.023", "B 5.076 2.931 9.699", "As 5.076 2.931 11.777", "B 6.768 3.908 12.467", "As 6.768 3.908 14.540", "B 8.460 4.885 15.230", "As 8.460 4.885 17.303", "B 10.153 5.862 17.989", "As 10.153 5.862 20.070", "B 11.845 6.839 20.735", "As 11.845 6.839 22.877", "B 13.537 7.815 23.301"]}}, "slab_in_the_wider_cell_r2SCAN": {"cell": "3.38 × 5.86 Å", "sort": "a reconstruction of the same cut", "slab_gap_eV": 0.0, "work_function_eV": {"upper_face": 5.86, "lower_face": 5.39}, "outermost_atoms_of_the_upper_face": [{"element": "As", "depth_ang": 0.0, "neighbours_ang": "2 B at 2.056, 1 As at 2.486", "bader_charge_e": -0.12}, {"element": "B", "depth_ang": 0.66, "neighbours_ang": "1 B at 1.639, 2 As at 2.056", "bader_charge_e": 0.08}, {"element": "As", "depth_ang": 1.33, "neighbours_ang": "1 B at 2.085, 2 B at 2.141, 1 As at 2.486", "bader_charge_e": -0.11}, {"element": "B", "depth_ang": 1.35, "neighbours_ang": "1 B at 1.639, 1 B at 1.818, 2 As at 2.141", "bader_charge_e": 0.13}], "outermost_atoms_of_the_lower_face": [{"element": "As", "depth_ang": 0.0, "neighbours_ang": "3 B at 2.044", "bader_charge_e": -0.18}, {"element": "B", "depth_ang": 0.6, "neighbours_ang": "3 As at 2.044, 1 As at 2.111", "bader_charge_e": 0.16}], "structure": {"cell_ang": [[3.384, 0.0, 0.0], [0.0, 5.862, 0.0], [0.0, 0.0, 29.8]], "atoms_ang": ["As 1.691 0.979 6.309", "B 3.383 1.955 6.911", "As 3.383 1.956 9.023", "B 5.076 2.933 9.696", "As 5.076 2.930 11.778", "B 6.768 3.908 12.467", "As 6.768 3.908 14.540", "B 8.460 4.885 15.230", "As 8.460 4.885 17.303", "B 10.152 5.862 18.067", "As 10.152 5.874 20.208", "B 11.844 6.929 20.906", "As 10.152 5.136 23.954", "B 11.844 7.585 22.602", "As 3.383 3.909 6.313", "B 5.076 4.886 6.910", "As 5.076 4.887 9.021", "B 6.768 5.863 9.696", "As 6.768 5.862 11.778", "B 8.460 6.839 12.467", "As 8.460 6.839 14.540", "B 10.152 7.815 15.230", "As 10.152 7.815 17.303", "B 11.844 8.795 17.928", "As 11.844 8.785 19.944", "B 13.536 9.699 20.701", "As 13.536 8.896 22.625", "B 15.228 11.963 23.298"]}}, "notes_on_the_results": {"doubts": ["The cut's two faces differ, and charge or a field can pass between them through so thin a slab. The work may then depend on its thickness. The rigid cut has no gap, as is usual for a polar cut, whose work may be much lower with a stepped cut in a larger cell than was searched.", "The wider slab's relaxation reaches its held middle, whose bonds changed by up to 1.2% and whose forces reach 0.5 eV/Å. So a thicker slab may give a lower work."]}, "run_times": ["r²SCAN relaxation of the crystal, in VASP (2 atoms): 215 s on 16 vCPUs (AMD EPYC).", "a search of cuts and their faces on the learned potential PET-MAD, 2 runs (14 atoms): 126 to 165 s each on 16 vCPUs (AMD EPYC).", "r²SCAN relaxation of a slab, in VASP, 4 runs (14 to 28 atoms): 398 to 2,735 s each on 16 vCPUs (AMD EPYC, Intel Xeon).", "r²SCAN relaxation of a slab, from a shake, in VASP, 2 runs (14 to 28 atoms): 1,177 to 1,250 s each on 16 vCPUs (AMD EPYC).", "r²SCAN single point of the closed cell, in VASP, 2 runs (14 atoms): 38 to 71 s each on 16 vCPUs (AMD EPYC).", "r²SCAN single point of a slab, in VASP, 7 runs (14 to 28 atoms): 99 to 1,845 s each on 16 vCPUs (AMD EPYC, Intel Xeon).", "r²SCAN single point of a partly opened cut, in VASP, 11 runs (14 atoms): 143 to 416 s each on 16 vCPUs (AMD EPYC, Intel Xeon).", "PBEsol relaxation of the crystal, in VASP (2 atoms): 19 s on 16 vCPUs (Intel Xeon).", "PBEsol single point of the closed cell, in VASP (14 atoms): 55 s on 16 vCPUs (AMD EPYC).", "PBEsol single point of a slab, in VASP, 4 runs (14 to 28 atoms): 169 to 1,720 s each on 16 vCPUs (AMD EPYC, Intel Xeon).", "PBEsol single point of a partly opened cut, in VASP (14 atoms): 60 s on 16 vCPUs (AMD EPYC).", "r²SCAN+rVV10 single point of the closed cell, in VASP (14 atoms): 82 s on 16 vCPUs (AMD EPYC).", "r²SCAN+rVV10 single point of a slab, in VASP, 4 runs (14 to 28 atoms): 365 to 2,117 s each on 16 vCPUs (AMD EPYC, Intel Xeon).", "r²SCAN+rVV10 single point of a partly opened cut, in VASP (14 atoms): 183 s on 16 vCPUs (AMD EPYC).", "HSE06 single point of the closed cell, in VASP (14 atoms): 849 s on 32 vCPUs (AMD EPYC).", "HSE06 single point of a slab, in VASP, 3 runs (14 to 28 atoms): 2,535 to 10,673 s each on 32 vCPUs (AMD EPYC, Intel Xeon).", "a search of faces in a wider cell on the learned potential PET-MAD, 7 runs (28 to 56 atoms): 738 to 8,051 s each on 16 vCPUs (AMD EPYC, Intel Xeon).", "r²SCAN trial of moments, in VASP, 2 runs (28 atoms): 2,161 to 3,095 s each on 16 vCPUs (AMD EPYC, Intel Xeon).", "r²SCAN relaxation of a slab, in VASP, 4 runs (56 atoms): 946 to 4,750 s each on 32 vCPUs (Intel Xeon).", "r²SCAN trial of moments, in VASP, 3 runs (56 atoms): 2,555 to 5,819 s each on 32 vCPUs (AMD EPYC, Intel Xeon).", "r²SCAN phonons and stiffness of the unstrained crystal, in VASP (32 atoms): 1,911 s on 32 vCPUs (AMD EPYC)."]}